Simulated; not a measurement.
{"film": "amorphous Ga₂O₃", "defect": "an added N₂ molecule", "series": "N₂ molecules in amorphous Ga₂O₃, from site to site", "method": "Plane-wave PAW DFT in our DFT code, at the one k-point (¼, ¼, ¼) and at the film's own fixed lattice. r²SCAN found the structures, with the middle of a smooth cutoff at 330 eV in the searches and then at 540 eV. HSE06, DD-PBE0 and HISS are single points at those structures, at 510 eV. DD-PBE0 has 1/ε∞ = 0.307 of exact exchange, by the film's calculated ε∞, and HISS is a double range-separated hybrid. An even number of electrons was relaxed without spin, and then tested for a lower magnetic state in r²SCAN, but not in the hybrids. \"HSE06, relaxed\" is no single point, but has each structure converged again in HSE06. At each charge DFT relaxed starting structures about the site. Where a first round of those gave a form of the wanted sort, with an even number of electrons, a learned potential proposed more. The lowest form of that sort was taken, which needn't be the lowest in the cell. Where hops were searched, it then settled, step by step, into any lower minimum that it reaches with its charge kept, either over less than 0.2 eV or, if that minimum is no hop away, by a way no higher than its lowest hop. The film wasn't annealed about it. Only whole, neutral N₂ was searched. The first starts lay within about 3.5 Å of the chosen O, and were followed wherever they relaxed to. No dispersion correction was added, which would lower a molecule's energy in the film. Its turning and rattling are treated as harmonic vibrations, which is crude in a wide void. A formation energy counts from the free molecule at rest. The edges are from a 2×2×2 mesh through Γ. Electrons that spread over more than a quarter of the atoms are the band's, and give no value. Atoms' charges and spins, lengths and harmonic wavenumbers are r²SCAN's, the last with all but the defect's own atoms held. A free energy adds the ideal gases, those atoms' modes and an O₂'s spin states, less the chosen O's three modes for each O of the film that those atoms include or replace, and no other change in the film's vibrations or edges. To see whether the glass itself had relaxed, each of r²SCAN's forms was undone and relaxed, which can miss a gain. A form one hop away wasn't, and may include one. It's the end of a hop that was recorded, and others may end lower. In, Ga and Zn count as bonded to O, F or N within 2.65, 2.35 and 2.5 Å, and to Cl within 0.35 more. Two anions are bonded within 2.1 Å, or 2.3 with Cl. A metal's count of O leaves out an added O₂. Its bond to O is broken or made if it passes that length by 0.15 Å on both sides. Coordinates are in Å from the middle of the defect's anions, or from the O that has most of a lone hole, as are a form's distances to the chosen site and to other forms. The film's change leaves out any atom that is added or taken out, with its bonds.", "film's_making": "The film is modelled by 8 cubic, periodic and stoichiometric cells of 180 atoms, with no surface and no hydrogen of their own. A learned potential cooled each from a melt, at 10 K/ps from 1,900 to 700 K, at no pressure. r²SCAN relaxed the cells to zero pressure, though a cube keeps a shear stress of about 1 GPa, and aged them: it put a vacancy (neutral, and +2) or a proton at each O, or a hydride beside each metal atom, relaxed, undid that and relaxed again, and kept any form that was over 0.04 eV lower with no O–O or metal–metal bond. A wider search can still find lower ones. A sputtered or ALD film isn't made so, and its structure may differ.", "known_errors": "At 30 sites of ten such defects in three compositions, r²SCAN's search was repeated with up to twice the starts and other random shakes. Of their 55 forms, 51 kept their energy within 0.05 eV. The other four differed by 0.3 to 0.5 eV (20 to 35% of r²SCAN's mean gap), two each way, so a search can miss a lower form. In cells four times as large, relaxed again in r²SCAN at the lower cutoff and with no new search, 55 formation energies moved by 0.13 eV, and 39 levels by 0.12 (root mean squares; both about 9% of that gap). Those of charged added O, of two holes and of two trapped electrons moved by up to 0.5. At the same structures, 16 r²SCAN levels differed in VASP by 0.04 eV, and 47 formation energies by 0.08 (root mean squares; 3 and 6% of that gap).", "lab_check": "No energy or level of this defect in an amorphous film was compared with a measurement, so those and their trends with composition are unchecked.", "cell": {"atoms": "Ga72 O108", "side_Å": 12.82, "film's_density_g/cm³": 5.26}, "site": "cell 4, site 153, an O that was chosen beside its cell's widest void", "cell's_gap_eV": {"r²SCAN": 2.46, "HSE06": 3.62, "DD-PBE0": 4.93, "HISS": 4.68, "HSE06, relaxed": 3.64}, "charges": [{"charge": "0", "starting_structures": "27", "it_is": "an N₂ molecule", "bonds": ["N–N at 1.092 Å"], "its_anions": [{"atom": "N", "its_metals_(and_how_many_O_each_has)": "none", "Bader_charge_e": 0.03}, {"atom": "N", "its_metals_(and_how_many_O_each_has)": "none", "Bader_charge_e": -0.11}], "from_the_chosen_site_Å": 2.39, "film's_change": {"furthest_move": "O by 0.21 Å"}, "atoms_within_3.5_Å_xyz": "N 0.04 -0.23 -0.49; N -0.04 0.23 0.49; O 0.10 -2.11 1.50; O 0.66 1.91 -1.72; O -2.48 -0.47 1.28; O 2.40 -0.64 -1.37; O -1.75 2.32 -0.07; Ga -2.17 1.37 1.48; Ga 0.00 2.94 -0.36; O -1.72 -0.89 -2.31; O 0.56 -2.83 -1.31; O 0.96 2.81 1.17; Ga 2.21 1.03 -2.14; Ga -1.56 -1.78 2.30; O 3.03 1.14 0.67; O 1.43 0.16 2.99; Ga 1.50 -1.59 2.53; Ga -1.39 -2.58 -1.72; Ga 3.43 -0.55 0.17", "its_own_atoms'_wavenumbers_cm⁻¹": [2410, 276, 272, 212, 195, 150], "formation_energy_eV": {"r²SCAN": 1.17, "HSE06": 1.52, "DD-PBE0": 1.46, "HISS": 1.38, "HSE06, relaxed": 1.51}, "to_add_for_a_free_energy_eV": {"against": "1 bar of N₂", "100 °C": 0.63}}], "note_on_the_runs": "A run of rough relaxations has up to four, with the time of all and the steps of the longest.", "run_times": ["rough r²SCAN relaxations of a search, in our DFT code, 8 runs (180 to 182 atoms): 225 to 767 s each on 4 vCPUs (AMD EPYC, Intel Xeon).", "relaxations with a learned potential, and not DFT (182 atoms): 6 s on one shared H100.", "r²SCAN relaxation and single point, in our DFT code (182 atoms): 497 s on 8 vCPUs (Intel Xeon).", "single points in HSE06, DD-PBE0, HISS, with the search for lower states, in our DFT code (182 atoms): 53 s on one H100.", "HSE06 relaxation and single point, in our DFT code (182 atoms): 25 s on one H100.", "r²SCAN force constants by finite differences, in our DFT code, 2 runs (180 to 182 atoms): 192 to 1,100 s each on 8 vCPUs (AMD EPYC, Intel Xeon).", "the molecule N₂ in each method, with its modes, in our DFT code (2 atoms): 323 s on 8 vCPUs (Intel Xeon).", "rough r²SCAN relaxations of a search, in our DFT code (180 atoms): 8 s on one H200.", "r²SCAN relaxation and single point, in our DFT code (180 atoms): 11 s on one H200.", "single points in HSE06, DD-PBE0, HISS, with the search for lower states, in our DFT code (180 atoms): 58 s on one H200.", "HSE06 relaxation and single point, in our DFT code (180 atoms): 18 s on one H200.", "single points in r²SCAN, HSE06, DD-PBE0, HISS, with the search for lower states, in our DFT code (180 atoms): 122 s on one H200.", "single points in HSE06, with the search for lower states, in our DFT code (180 atoms): 39 s on one H200."]}